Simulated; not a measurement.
{"property": "segregation of a dopant, solute or vacancy to a planar fault", "host": "Ru", "host_structure": "hcp", "fault": "coherent twin boundary on (1 0 -1 2)", "guest": "Pd on a site of Ru", "series": ["Guests on sites of Ru at the coherent twin boundary on (1 0 -1 2) in hcp Ru"], "definition": "A segregation energy is that of the cell with the guest at a site, less that with it at the reference, 8.2 Å from the fault's middle. A negative one means that the fault binds the guest. The crystal is mirrored across the boundary.", "method": "r²SCAN, with plane waves and PAW, in a fixed periodic cell of 264 sites, in which the faults lie 17 Å apart and the guest 10.3 Å from its images. The learned potential PET-MAD, which knows no charge, relaxed 15 starts, with the guest or its neighbours pushed off each site. r²SCAN relaxed every atom, from each ideal site, keeping each start's symmetry. The plane waves faded out smoothly about a cutoff of 450 eV, with Gaussian smearing of 0.2 eV, and energies are taken to zero width. It was relaxed on 3×3×1 k-points, and its energy is on 6×6×2. The DFT code's search for lower electronic states ran on each final structure, on the coarser mesh, and included magnetic ones. PBEsol and RPBE repeated the main sites as single points on r²SCAN's structures, at 360 and 360 eV. The structures were scaled by 0.996 for PBEsol and 1.011 for RPBE, which brings the pure host to that functional's own volume. There is no spin–orbit coupling, and no vibration or temperature. Neighbours are listed out to 3.22 Å, or to 1.22 times the nearest one's distance if that is more.", "known_errors": "These segregation energies haven't been checked against measurements. Wider or longer cells, or denser k-meshes, moved the energies of ten substitutional solutes in nonmagnetic elemental metals by 0.005 eV (5%) on average, and at most by 0.02. Larger cells weren't tried in compounds. A search with three times the starts and no symmetry changed one of 13 cases drawn at random, none of them an interstitial, by over 0.01 eV. That was Ni in TiN, by 0.06, which can leave its site in several directions. A metal's expansion is an estimate, corrected by the finer mesh's stress and a guessed stiffness, and can differ by 0.05 Å from its relaxed structure's.", "segregation_energy_on_the_tighter_site_in_the_fault's_middle_plane_eV": {"r2SCAN": 0.08, "PBEsol": 0.062, "RPBE": 0.081}, "agreement": "The methods agree on the sign. They span 0.019, or 26% of their mean size.", "lowest_site_near_the_fault": {"height_ang": 0.0, "segregation_energy_eV": {"r2SCAN": -0.287, "PBEsol": -0.258, "RPBE": -0.282}}, "sites": [{"height_ang": 0.0, "segregation_energy_eV": {"r2SCAN": 0.08, "PBEsol": 0.062, "RPBE": 0.081}, "r2SCAN": {"without_the_guest": {"neighbours_ang": "4 Ru at 2.530, 1 Ru at 2.589, 4 Ru at 2.641, 2 Ru at 2.704", "bader_charge_e": -0.01}, "neighbours_ang": "4 Ru at 2.564, 5 Ru at 2.654, 2 Ru at 2.727", "move_off_the_site_ang": 0.02, "bader_charge_e": -0.31, "segregation_on_the_coarser_mesh_eV": 0.065}}, {"height_ang": 0.0, "segregation_energy_eV": {"r2SCAN": -0.287, "PBEsol": -0.258, "RPBE": -0.282}, "r2SCAN": {"without_the_guest": {"neighbours_ang": "1 Ru at 2.589, 4 Ru at 2.669, 2 Ru at 2.704, 4 Ru at 2.928, 2 Ru at 2.934", "bader_charge_e": 0.01}, "neighbours_ang": "1 Ru at 2.588, 2 Ru at 2.730, 4 Ru at 2.739, 4 Ru at 2.922, 2 Ru at 2.965", "move_off_the_site_ang": 0.03, "bader_charge_e": -0.25, "segregation_on_the_coarser_mesh_eV": -0.288}}, {"height_ang": -1.31, "segregation_energy_eV": {"r2SCAN": -0.114}, "r2SCAN": {"without_the_guest": {"neighbours_ang": "1 Ru at 2.619, 2 Ru at 2.641, 2 Ru at 2.647, 2 Ru at 2.669, 2 Ru at 2.704, 2 Ru at 2.715, 1 Ru at 2.802", "bader_charge_e": -0.01}, "neighbours_ang": "2 Ru at 2.655, 2 Ru at 2.666, 1 Ru at 2.680, 2 Ru at 2.729, 4 Ru at 2.738, 1 Ru at 2.854", "move_off_the_site_ang": 0.03, "bader_charge_e": -0.29, "segregation_on_the_coarser_mesh_eV": -0.116}}, {"height_ang": -7.66, "segregation_energy_eV": {"r2SCAN": 0.025}, "r2SCAN": {"without_the_guest": {"neighbours_ang": "3 Ru at 2.635, 2 Ru at 2.644, 1 Ru at 2.652, 4 Ru at 2.704, 2 Ru at 2.709", "bader_charge_e": 0.0}, "neighbours_ang": "3 Ru at 2.668, 2 Ru at 2.675, 1 Ru at 2.685, 4 Ru at 2.724, 2 Ru at 2.729", "move_off_the_site_ang": 0.0, "bader_charge_e": -0.28, "segregation_on_the_coarser_mesh_eV": 0.015}}, {"height_ang": -8.18, "role": "the reference", "stands_at_eV": 0.0, "r2SCAN": {"without_the_guest": {"neighbours_ang": "4 Ru at 2.637, 2 Ru at 2.654, 2 Ru at 2.697, 2 Ru at 2.704, 2 Ru at 2.709", "bader_charge_e": 0.0}, "neighbours_ang": "2 Ru at 2.671, 2 Ru at 2.675, 2 Ru at 2.681, 2 Ru at 2.718, 4 Ru at 2.727", "move_off_the_site_ang": 0.0, "bader_charge_e": -0.28}}], "relaxation_volume_at_the_reference_from_the_cell's_pressure_r2SCAN_ang3": 1.1, "clean_fault_r2SCAN": {"energy_mJ_per_m2": 981, "expansion_along_the_normal_ang": 0.09, "volume_for_each_site_ang3": 13.57}, "perfect_crystal_r2SCAN": {"space_group": "P6_3/mmc (194)", "unstrained_cell_to_which_the_indices_refer": {"a_ang": 2.704, "b_ang": 2.704, "c_ang": 4.263, "alpha": 90.0, "beta": 90.0, "gamma": 120.0}, "bulk_modulus_at_fixed_shape_and_sites_GPa": 338}, "structures_r2SCAN": {"about": "The atoms are those nearest the guest, in Å from it, with z along the fault's normal.", "cell_ang": [[8.113, -6.333, 0.0], [8.113, 6.333, 0.0], [0.0, 0.0, 34.85]], "at_a_height_of_0.0_ang": ["Pd 0.000 0.000 0.000", "Ru -1.366 -0.905 -1.972", "Ru -1.366 -0.905 1.972", "Ru 1.366 -0.905 -1.972", "Ru 1.366 -0.905 1.972", "Ru 0.000 -2.651 0.000", "Ru -1.371 1.850 -1.322", "Ru -1.371 1.850 1.322", "Ru 1.371 1.850 -1.322", "Ru 1.371 1.850 1.322", "Ru 2.727 -0.019 0.000", "Ru -2.727 -0.019 0.000", "Ru 0.000 0.855 -3.438", "Ru 0.000 0.855 3.438", "Ru 0.000 3.732 0.000", "Ru 2.689 -2.604 0.000", "Ru -2.689 -2.604 0.000", "Ru 0.000 -2.888 -2.909", "Ru 0.000 -2.888 2.909", "Ru -2.703 0.859 -3.452", "Ru -2.703 0.859 3.452", "Ru 2.703 0.859 -3.452", "Ru 2.703 0.859 3.452", "Ru 0.000 3.440 -2.921", "Ru 0.000 3.440 2.921", "Ru 4.061 -0.897 -1.958", "Ru 4.061 -0.897 1.958", "Ru -4.061 -0.897 -1.958", "Ru -4.061 -0.897 1.958", "Ru -2.710 3.730 0.000"], "at_the_reference": ["Pd 0.000 0.000 0.000", "Ru 0.000 -0.293 -2.653", "Ru 0.000 2.618 0.537", "Ru -1.359 0.875 2.131", "Ru 1.359 0.875 2.131", "Ru 1.360 -2.039 -1.085", "Ru -1.360 -2.039 -1.085", "Ru 1.365 -1.749 1.570", "Ru -1.365 -1.749 1.570", "Ru 2.725 0.000 0.006", "Ru -2.725 0.000 0.006", "Ru -1.357 1.747 -1.598", "Ru 1.357 1.747 -1.598", "Ru 0.000 -0.869 3.649", "Ru -2.699 2.584 0.521", "Ru 2.699 2.584 0.521", "Ru 2.703 -0.276 -2.620", "Ru -2.703 -0.276 -2.620", "Ru 0.000 -3.745 0.520", "Ru 0.000 2.877 3.158", "Ru 0.000 -2.873 -3.166", "Ru 2.705 -0.868 3.655", "Ru -2.705 -0.868 3.655", "Ru 2.707 -3.748 0.521", "Ru -1.353 4.322 -1.065", "Ru 1.353 4.322 -1.065", "Ru -2.707 -3.748 0.521", "Ru -4.061 0.859 2.105", "Ru 4.061 0.859 2.105", "Ru 4.058 -2.019 -1.066"]}, "run_times": ["r²SCAN relaxation of the perfect crystal, in the DFT code (2 atoms): 19 s on 8 vCPUs (AMD EPYC).", "a search of a boundary's structures on the learned potential PET-MAD (44 atoms): 78 s on 16 vCPUs (AMD EPYC).", "r²SCAN relaxation of a fault, with single points of it and of the perfect crystal, in the DFT code (44 atoms): 1,285 s on 16 vCPUs (AMD EPYC).", "a search of a guest's sites and forms on the learned potential PET-MAD (264 atoms): 65 s on 16 vCPUs (Intel Xeon).", "r²SCAN runs of the wide cell without a guest, in the DFT code, 2 runs (264 atoms): 529 to 813 s each on 16 vCPUs (AMD EPYC, Intel Xeon).", "r²SCAN relaxation and single point of a guest at one site, in the DFT code, 5 runs (264 atoms): 174 to 188 s each on one H200.", "PBEsol search for the perfect crystal's volume, in the DFT code (2 atoms): 7 s on 8 vCPUs (AMD EPYC).", "PBEsol single points on r²SCAN's structures, in the DFT code, 3 runs (264 atoms): 1,843 to 2,271 s each on 32 vCPUs (AMD EPYC, Intel Xeon).", "RPBE search for the perfect crystal's volume, in the DFT code (2 atoms): 9 s on 8 vCPUs (AMD EPYC).", "RPBE single points on r²SCAN's structures, in the DFT code, 3 runs (264 atoms): 1,346 to 3,062 s each on 32 vCPUs (AMD EPYC, Intel Xeon)."]}